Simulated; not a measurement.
{"series": "The Σ13 (31-40) twin boundary in WC type crystals", "what_changes": "the crystal", "about": "These values are gathered from the members' own records, and the series may have further members that aren't given here. A pair of members is compared in the methods that have both. The methods disagree on it if two put it in opposite orders, each by more than any stated margin, and it's otherwise too close to tell if one is within that margin. Signs are counted likewise. A percentage is null where the mean size is within the margin. Agreement between methods doesn't show that they're right.", "quantities": [{"quantity": "the boundary's energy, in J/m²", "methods_and_checks": ["DFT at 0 K in the DFT code, on the lowest form that a search with potentials found, but for any that was set aside. r²SCAN relaxed it, and PBEsol and RPBE are single points, scaled to their own bulk volumes. The boundary has the crystal's own composition. The parted faces keep the boundary's repeat, with no larger reconstruction, and may keep part of the boundary. A larger repeat or a further search may find a weaker cut. Our energies of conducting compounds' boundaries have no lab check, as we found no usable measurement."], "members": [{"member": "MoP", "r²SCAN": 1.245, "PBEsol": 1.214, "RPBE": 1.099}, {"member": "TaN", "note": "Few or none of the search's random starts led straight to this form, so a lower one may well exist.", "r²SCAN": 2.089, "PBEsol": 2.083, "RPBE": 1.715}, {"member": "WC", "r²SCAN": 3.315, "PBEsol": 3.31, "RPBE": 3.033}], "agreement": {"margin": 0.02, "all methods": {"on_each_member's_sign": {"agree": 3, "disagree": 0}, "on_each_pair's_order": {"agree": 3, "disagree": 0}}, "PBEsol against r²SCAN": {"on_each_member's_sign": {"agree": 3, "disagree": 0}, "on_each_pair's_order": {"agree": 3, "disagree": 0}, "mean_difference": -0.014, "mean_absolute_difference_as_percent_of_the_mean_size": 0.6, "mean_absolute_difference_in_changes_between_members_as_percent_of_their_mean_size": 1.3}, "RPBE against r²SCAN": {"on_each_member's_sign": {"agree": 3, "disagree": 0}, "on_each_pair's_order": {"agree": 3, "disagree": 0}, "mean_difference": -0.267, "mean_absolute_difference_as_percent_of_the_mean_size": 12.1, "mean_absolute_difference_in_changes_between_members_as_percent_of_their_mean_size": 11.0}}}, {"quantity": "the work of separation, in J/m²", "methods_and_checks": ["DFT at 0 K in the DFT code, on the lowest form that a search with potentials found, but for any that was set aside. r²SCAN relaxed it, and PBEsol and RPBE are single points, scaled to their own bulk volumes. The boundary has the crystal's own composition. The parted faces keep the boundary's repeat, with no larger reconstruction, and may keep part of the boundary. A larger repeat or a further search may find a weaker cut. Our energies of conducting compounds' boundaries have no lab check, as we found no usable measurement."], "members": [{"member": "MoP", "r²SCAN": 3.68, "PBEsol": 4.06, "RPBE": 3.09}, {"member": "TaN", "note": "Few or none of the search's random starts led straight to this form, so a lower one may well exist.", "r²SCAN": 4.46, "PBEsol": 4.67, "RPBE": 3.67}, {"member": "WC", "r²SCAN": 4.86, "PBEsol": 5.1, "RPBE": 4.1}], "agreement": {"margin": 0.04, "all methods": {"on_each_member's_sign": {"agree": 3, "disagree": 0}, "on_each_pair's_order": {"agree": 3, "disagree": 0}}, "PBEsol against r²SCAN": {"on_each_member's_sign": {"agree": 3, "disagree": 0}, "on_each_pair's_order": {"agree": 3, "disagree": 0}, "mean_difference": 0.277, "mean_absolute_difference_as_percent_of_the_mean_size": 6.4, "mean_absolute_difference_in_changes_between_members_as_percent_of_their_mean_size": 14.4}, "RPBE against r²SCAN": {"on_each_member's_sign": {"agree": 3, "disagree": 0}, "on_each_pair's_order": {"agree": 3, "disagree": 0}, "mean_difference": -0.713, "mean_absolute_difference_as_percent_of_the_mean_size": 16.5, "mean_absolute_difference_in_changes_between_members_as_percent_of_their_mean_size": 16.9}}}, {"quantity": "the excess volume, in Å³/Å²", "methods_and_checks": ["DFT at 0 K in the DFT code, on the lowest form that a search with potentials found, but for any that was set aside. r²SCAN relaxed it, and PBEsol and RPBE are single points, scaled to their own bulk volumes. The boundary has the crystal's own composition. The parted faces keep the boundary's repeat, with no larger reconstruction, and may keep part of the boundary. A larger repeat or a further search may find a weaker cut. Our energies of conducting compounds' boundaries have no lab check, as we found no usable measurement."], "members": [{"member": "MoP", "r²SCAN": 0.14}, {"member": "TaN", "note": "Few or none of the search's random starts led straight to this form, so a lower one may well exist.", "r²SCAN": 0.3}, {"member": "WC", "r²SCAN": 0.16}]}]}